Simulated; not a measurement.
{"formula": "V12As7", "space_group": "P-6", "property": "orbital make-up of the electronic states", "method": {"name": "r²SCAN, with Löwdin's projections of the states", "program": "our DFT code", "known_error": "In our tests on 61 crystals, our DFT code and VASP agreed within 0.05 eV on a centre and 1 point on a share nine times in ten, but another choice of orbitals often changes a share by 10 to 60% of itself, and typically moves a centre by 0.1 eV, or by 0.3 for an early metal's d and 0.7 for a metal's p."}, "notes": ["Our DFT code projects the states on free atoms' orbitals, made orthogonal by Löwdin's method, and our own script averages over energy, so counts and shares are approximate.", "A shell's centre is the mean energy of the middle 80% of its filled states, over all its element's atoms, and its marks are the means around their 10% and 90% points. Its count includes its share of the bonds, so a formally empty shell has one too.", "Energies are from the Fermi level, and states are counted down to −17 eV. A shell may have gaps between its marks, so its centre is a mean and needn't be a level. Weight in a distant band can pull a mark far out, and the centre too.", "Densities of states are of both spins, and are converged to about 5%, except beside narrow peaks and in dips. Those at the Fermi level are averaged over about 0.1 eV, so beside a steep edge they take in its tail.", "The rest of the states lies in shells that aren't named, such as most elements' outer s, or in no orbital, as between the atoms. Most metals' empty p shells aren't projected on, so their neighbours' counts and shares take in part of that weight.", "The remaining notes are on the crystal's structure and ground state.", "r²SCAN can give a metal moments that are too large, or that the real one lacks, and can choose the wrong order."], "structure": {"cell": {"a": 9.712, "c": 3.351}, "sites": [["V", "3j", 0.0097, 0.2623, 0], ["V", "3j", 0.1299, 0.6248, 0], ["V", "3k", 0.1949, 0.1947, 0.5], ["V", "3k", 0.5002, 0.1328, 0.5], ["As", "1a", 0, 0, 0], ["As", "3j", 0.4428, 0.2903, 0], ["As", "3k", 0.1717, 0.4613, 0.5]], "relaxed_in": "r²SCAN", "starting_structure": "a guess, made by putting other elements into another crystal's structure, and relaxing or resizing it with learned potentials"}, "values": {"filled_shells": {"V 3d": {"electrons_per_atom": 4.1, "centre_eV": -2.03, "lower_mark_eV": -5.1, "upper_mark_eV": -0.5}, "As 4s": {"electrons_per_atom": 1.5, "centre_eV": -12.41, "lower_mark_eV": -13.4, "upper_mark_eV": -9.8}, "As 4p": {"electrons_per_atom": 3.8, "centre_eV": -4.65, "lower_mark_eV": -6.5, "upper_mark_eV": -2.6}}, "states_at_the_fermi_level_per_eV_per_atom": 0.49, "mean_states_per_eV_per_atom_in_ranges_from_the_fermi_level": {"−1.5 to 0 eV": 0.75, "−0.3 to 0 eV": 0.57, "0 to 0.3 eV": 0.46, "0 to 1.5 eV": 1.12}, "shares_at_the_fermi_level_percent": {"V 3d": 90, "As 4p": 5, "As 4s": 1, "the rest": 4}, "states_at_the_fermi_level_per_eV_per_atom_of_its_element": {"V 3d": 0.69, "As 4s": 0.009, "As 4p": 0.073}}, "ground_state": {"method": "r²SCAN", "program": "our DFT code", "energy_above_hull_meV_per_atom": 44, "magnetic_order": "ferrimagnetic"}, "notes_on_the_results": {"notes": ["Within 1.5 eV of the Fermi level the density of states, per eV and atom and averaged over about 0.1 eV, is highest (1.75) at +1.25 eV. Within 1.5 eV of the Fermi level it is lowest (0.46) at +0.15 eV."]}, "run_times": {"this_property": ["Our DFT code, r²SCAN single point with density of states (19 atoms, 275 k-points, 1,280-point k-mesh for the density of states, spin-polarised): 5.9 min on 16 vCPUs (Intel Xeon)."]}}